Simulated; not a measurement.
{"property": "energy of a planar fault", "host": "BeO", "host_structure": "wurtzite", "fault": "inversion domain boundary of Holt's type on (1 0 -1 0)", "series": ["The inversion domain boundary of Holt's type on (1 0 -1 0) in wurtzite crystals", "Planar faults in wurtzite BeO"], "definition": "The energy is the excess over the perfect crystal, for each unit of the fault's area. The two elements change places across the boundary, so that as built like atoms bond, as many of each.", "method": "r²SCAN, with plane waves and PAW, in a periodic cell with no vacuum. The learned potential PET-MAD relaxed 4 shaken starts. None of those settled as this fault. r²SCAN relaxed the ideal structure, with the atoms and the cell's third vector free. No atom was added or removed.", "known_errors": "Boundaries of this sort haven't been checked against measurements. Cells half as long again moved 14 faults' energies by 1.2 mJ/m² (0.5%) on average, and at most by 9 (2.5%). A search with about three times the starts changed none of 19 boundaries drawn at random.", "fault_energy_mJ_per_m2": null, "no_result": "It isn't stable in r²SCAN in this cell: it slid to another structure, or to the perfect crystal.", "starts_on_the_coarser_mesh_r2SCAN": [{"start": "the ideal structure", "atoms": 104, "energy_mJ_per_m2": 215, "sideways_move_from_the_ideal_ang": 2.02, "ended": "as another structure"}], "perfect_crystal_r2SCAN": {"space_group": "P6_3mc (186)", "unstrained_cell_to_which_the_indices_refer": {"a_ang": 2.691, "b_ang": 2.691, "c_ang": 4.371, "alpha": 90.0, "beta": 90.0, "gamma": 120.0}, "bulk_modulus_at_fixed_shape_and_sites_GPa": 225, "unstrained_gap_eV": 8.56, "atoms": [{"element": "Be", "neighbours_ang": "3 O at 1.643, 1 O at 1.651", "bader_charge_e": 1.76}, {"element": "O", "neighbours_ang": "3 Be at 1.643, 1 Be at 1.651", "bader_charge_e": -1.76}]}, "run_times": ["r²SCAN relaxation of the perfect crystal, in the DFT code (4 atoms): 10 s on 8 vCPUs (AMD EPYC).", "a search of a boundary's structures on the learned potential PET-MAD (104 atoms): 60 s on 16 vCPUs (AMD EPYC).", "r²SCAN relaxation of a fault, with single points of it and of the perfect crystal, in the DFT code (104 atoms): 715 s on 16 vCPUs (AMD EPYC)."]}